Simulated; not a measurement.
{"series": "Selective deposition: each precursor on a layer of PhSH [benzenethiol] on bare Cu(111)", "what_changes": "the precursor", "about": "These values are gathered from the members' own records, and the series may have further members that aren't given here. A pair of members is compared in the methods that have both. The methods disagree on it if two put it in opposite orders, each by more than any stated margin, and it's otherwise too close to tell if one is within that margin. Signs are counted likewise. A percentage is null where the mean size is within the margin. Agreement between methods doesn't show that they're right.", "quantities": [{"quantity": "the whole precursor's adsorption energy on the full layer, in eV", "methods_and_checks": ["Plane-wave PAW DFT on slabs in the DFT code. Learned potentials proposed the structures, r²SCAN+rVV10 converged them, and any other method is a single point on those. Energies have no zero-point terms. Each member has the fastest of its searched reactions, by transition-state theory at 250 °C and 10 Pa, so the sort can change along the series. A product can fall back until its by-product leaves, or until a further step uses it up, which is assumed to take a second. An H atom that splits off an arriving molecule on a metal is assumed not to return. The layer is one packing in a small periodic cell, on an ideal slab, and a missing molecule repeats in every cell. A real layer has a range of gaps, and boundaries and dirt, and can spread aside to make room. A co-reactant can also change it, as by hydrolysing a silane's remaining ligands. So these numbers don't say whether a real film grows. No barrier in a layer has been checked against a measurement. Forty cases on layers were searched again, from another seed and with twice the effort. In r²SCAN+rVV10, 76 bound states moved by 0.06 eV on average (5% of the binding), and three were lower by 0.2 to 0.9 eV. 126 reactions' tops moved by 0.15 eV (13% of their mean distance from the gas's level): 12 were lower by 0.2 to 1.3 eV, and 14 higher by 0.2 to 1.0. So the fastest rate at 250 °C moved over a hundredfold on 17 of 75 faces. Both searches share their potentials and their rules for sites, and can miss the same path. These are calculated steps on ideal slabs, and no forecast of whether or where a film grows, even where the methods agree. A rule that we built on such steps called 22 of 50 published cases of selective deposition rightly (44%), where always saying “no selectivity” gets 25."], "members": [{"member": "RuO₄ [ruthenium tetroxide]", "note": "It's held by a transfer of charge, with no bond, and so this depends on its coverage.", "r²SCAN+rVV10": -0.93, "rev-vdW-DF2": -0.81, "optB88-vdW": -0.94}]}, {"quantity": "the energy of the fastest reaction's top on the full layer, from the reactants, in eV"}, {"quantity": "the whole precursor's adsorption energy on the layer with one molecule missing, in eV", "methods_and_checks": ["Plane-wave PAW DFT on slabs in the DFT code. Learned potentials proposed the structures, r²SCAN+rVV10 converged them, and any other method is a single point on those. Energies have no zero-point terms. Each member has the fastest of its searched reactions, by transition-state theory at 250 °C and 10 Pa, so the sort can change along the series. A product can fall back until its by-product leaves, or until a further step uses it up, which is assumed to take a second. An H atom that splits off an arriving molecule on a metal is assumed not to return. The layer is one packing in a small periodic cell, on an ideal slab, and a missing molecule repeats in every cell. A real layer has a range of gaps, and boundaries and dirt, and can spread aside to make room. A co-reactant can also change it, as by hydrolysing a silane's remaining ligands. So these numbers don't say whether a real film grows. No barrier in a layer has been checked against a measurement. Forty cases on layers were searched again, from another seed and with twice the effort. In r²SCAN+rVV10, 76 bound states moved by 0.06 eV on average (5% of the binding), and three were lower by 0.2 to 0.9 eV. 126 reactions' tops moved by 0.15 eV (13% of their mean distance from the gas's level): 12 were lower by 0.2 to 1.3 eV, and 14 higher by 0.2 to 1.0. So the fastest rate at 250 °C moved over a hundredfold on 17 of 75 faces. Both searches share their potentials and their rules for sites, and can miss the same path. These are calculated steps on ideal slabs, and no forecast of whether or where a film grows, even where the methods agree. A rule that we built on such steps called 22 of 50 published cases of selective deposition rightly (44%), where always saying “no selectivity” gets 25."], "members": [{"member": "RuO₄ [ruthenium tetroxide]", "note": "It binds more strongly beyond a barrier to its entry. It's held by a transfer of charge, with no bond, and so this depends on its coverage.", "r²SCAN+rVV10": -0.9, "rev-vdW-DF2": -0.7, "optB88-vdW": -0.84}]}, {"quantity": "the energy of the fastest reaction's top on the layer with one molecule missing, from the reactants, in eV"}]}